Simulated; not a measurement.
{"formula": "Mg2Pd5As2", "space_group": "P4/mmm", "property": "Bader charges", "method": {"name": "r²SCAN, with Bader's analysis of the density", "program": "our DFT code", "known_error": "In our tests on over 100 crystals, our DFT code's and VASP's mean charges of an element differed by 0.01 e in the median, and by about 0.3 e at most, in perchlorates, where our DFT code's match a calculation with all the electrons."}, "notes": ["Sites are numbered by element in the order of the structure's list, and are given only where an element's atoms differ by 0.05 e or more.", "A Bader charge is not an oxidation state: in a salt it's usually smaller, and in an alloy it also counts how the atoms share the space.", "Our own script averages the atoms' charges, and gives any maximum of the density on a bond between two like atoms of a non-metal or metalloid to those atoms.", "Electrons between the atoms, as in an electride, count as an atom's unless the density has a maximum there."], "structure": {"cell": {"a": 4.214, "c": 8.427}, "sites": [["Mg", "1a", 0, 0, 0], ["Mg", "1b", 0, 0, 0.5], ["Pd", "1c", 0.5, 0.5, 0], ["Pd", "4i", 0, 0.5, 0.2211], ["As", "2h", 0.5, 0.5, 0.3596]], "relaxed_in": "r²SCAN", "starting_structure": "a guess, made by putting other elements into a known structure and scaling its cell"}, "values": {"mean_charges_e": {"Mg": 1.62, "Pd": -0.55, "As": -0.24}, "charges_of_unlike_sites_e": {"Pd1": -0.51, "Pd2": -0.57}, "mean_basin_volumes_Å3": {"Mg": 6.5, "Pd": 19.9, "As": 18.7}}, "ground_state": {"method": "r²SCAN", "program": "our DFT code", "energy_above_hull_meV_per_atom": 76, "magnetic_order": "none"}, "run_times": {"this_property": ["Our DFT code, r²SCAN single point with Bader charges (9 atoms, 576 k-points): 17 s on 4 vCPUs (AMD EPYC)."]}}